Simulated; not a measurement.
{"reaction": "Sc(C2H5)2Br + Zn(C2H5)2 → Sc(C2H5)3 + Zn(C2H5)Br", "what": "Exchange of ligands in the gas: Br on Sc changes places with C2H5 on the Zn of Zn(C2H5)2.", "about": "One reaction of two uncharged molecules in the gas. The first is a precursor for atomic layer or chemical vapour deposition, a fragment of one or the product of its earlier exchanges, and the other a co-reactant, etchant, by-product or radical that it may meet. Such reactions run where doses overlap, and are only analogues of those on a surface. The reaction was listed by rule, so the same pair may react faster in another way, and its molecules may never have been made. Each is taken as a monomer, though some, such as BH3 and many of Al's, dimerise. Formulas show which atoms are joined, and no multiple bonds.", "method": {"program": "PySCF 2.15.1, in Gaussian basis sets with density fitting. Elements beyond Kr have scalar-relativistic core potentials, and lighter ones no relativity.", "search": "The learned potential OrbMol-v2 searched each molecule's shapes, conformers and spins. It sought the path from random guesses with the bonds half made, and by drawing the free molecules together, and followed each saddle down on both sides. Isomers of one complex are taken to interconvert freely.", "structures": "The lowest few forms of each molecule and the lowest path's saddles were relaxed in ωB97X-D3(BJ), in def2-TZVP with def2-SVP on C and H. So were that path's intermediates, and the reactants' complex and the deepest one where the potential binds them by over 34 kJ/mol, in one whole spin. That functional also gave the harmonic vibrations (by finite differences), the dipoles, the Mayer bond orders and the Hirshfeld charges, whose free atoms are spherical, spin-restricted Hartree–Fock ones.", "energies": "Single points on those structures in def2-TZVPD, with no counterpoise correction. ωB97M-V is the main method, and each molecule has the spin that is lowest in it. Open shells are unrestricted, and so is a singlet saddle, pair's complex or molecule with a partly filled d shell, where ωB97X-D3(BJ) finds that lower. Those states were tested for stability only in that functional, from which the others start. The d⁰ molecules of Cr, Ru and Os were tested too, unless a doubt says otherwise, but are taken as open shells only where all four functionals prefer that by 8 kJ/mol or more, since exact exchange favours it. Other singlet molecules are restricted and untested. r²SCAN has no exact exchange, and usually puts barriers too low. Spin–orbit coupling is left out, but for the levels of free O, OH and halogen atoms, which are from separate first-order PBE0 runs in our DFT code.", "CCSD(T)": "On restricted Hartree–Fock orbitals with a frozen core, in def2-TZVPP, plus MP2's change on going to def2-QZVPP. It isn't extrapolated to a complete basis. Transition metals' outer s and p shells, and the d shells of Ga to Br and In to I, are correlated in these valence bases with no counterpoise correction, which overbinds their saddles and complexes (by up to 26 kJ/mol, or 39%, in a few tests in MP2).", "thermal_terms": "Ideal gases at 1 bar, of rigid rotors with unscaled harmonic vibrations, each in one conformer. The entropy of modes under about 100 cm⁻¹ is damped by Grimme's formula. All the methods share these terms.", "rates": "Transition-state theory from the free reactants over each saddle, with Eckart's tunnelling. That is in series with their meeting, as hard spheres 5 Å across, and with the products' parting, by detailed balance with such a meeting (or for a single product, with its falling apart at kT/h). They're forward rates, in the limit of high pressure, with any complex in a steady state. An error of 10 kJ/mol changes one eightfold at 300 °C. The shared entropies' error can be tenfold too, and isn't in the spread."}, "known_errors": ["Against measurements on small molecules, ωB97M-V missed three of our five marks. Its reaction enthalpies are off by 7 kJ/mol on average (8%) in 27 cases with no transition metal, which passed, and by 20 (24%) in 14 with one, which missed. Its 16 rates of abstraction are off threefold on average, which passed. Its 12 other rates are off twentyfold, and their changes between like cases by 106%, which missed. The worst are its only two of transition metals: Ti(NMe2)4 with NH3 is ten million times too slow, for no known reason, and Fe(CO)4 with H2, which changes spin, 20,000 times too fast. Its 20 activation energies are off by 7 kJ/mol (42%), which missed. In that order CCSD(T), which lacks that Ti case, is off by 6%, 16%, elevenfold, eightfold and 21%. Four more cases have no calculated rate. Nearly all the rates are of silanes and germanes, and none is of Mo, W, Ru, Rh or Ir, nor of an exchange between centres, a silylation, an addition to an oxo or a transfer of O.", "In 47 random cases with a rate, most of them small, a separate search from other random starts gave one over ten times higher in 1 (2%), by 300,000 times, and over ten times lower in 2.", "DFT refines only the potential's lowest saddle for a stage, unless that fails. "], "molecules": {"Sc(C2H5)2Br": {"spin": "singlet", "reacting_bonds": ["Sc–Br 2.49 Å, order 0.93"], "charges_e": ["Sc +0.52"], "dipole_D": 3.29, "symmetry_number": 2}, "Zn(C2H5)2": {"spin": "singlet", "reacting_bonds": ["Zn–C 1.96 Å, order 0.97"], "charges_e": ["Zn +0.48"], "dipole_D": 0.13, "symmetry_number": 2}, "Sc(C2H5)3": {"spin": "singlet", "reacting_bonds": ["Sc–C 2.17 Å, order 0.93"], "charges_e": ["Sc +0.51"], "dipole_D": 0.93, "symmetry_number": 1}, "Zn(C2H5)Br": {"spin": "singlet", "reacting_bonds": ["Zn–Br 2.24 Å, order 1.04"], "charges_e": ["Zn +0.48"], "dipole_D": 2.51, "symmetry_number": 1}}, "reaction_enthalpy_at_298_K_kJ_mol": {"ωB97M-V": 67.8, "PW6B95-D3(BJ)": 65.6, "PBE0-D3(BJ)": 67.5, "r²SCAN-D4": 68.5, "CCSD(T)": 72.9, "range": "7.3 kJ/mol, 11% of their mean size", "signs": "agree"}, "of_which_zero_point_kJ_mol": -3.6, "reaction_entropy_at_298_K_J_mol_K": -1.4, "ωB97M-V_reaction_free_energy_at_1_bar_kJ_mol": {"100 °C": 67.9, "200 °C": 67.4, "300 °C": 66.7, "400 °C": 65.9}, "paths": [{"whole_spin": "singlet", "tries": 118, "path": "The lowest found. A lower one may exist.", "stages": [{"no_barrier": "On the potential the free products can fall together into the reactants' complex with no barrier. ωB97X-D3(BJ) single points at 24 places on that approach, from +4 to -227 kJ/mol over those molecules in their lowest spins, show none over 4 kJ/mol, though one between two of them wouldn't show, and that functional and basis tend to bind more than ωB97M-V does."}], "lowest_complexes_found": [{"what": "the reactants' complex", "enthalpy_over_the_free_reactants_at_298_K_kJ_mol": {"ωB97M-V": -106.2, "PW6B95-D3(BJ)": -114.1, "PBE0-D3(BJ)": -109.5, "r²SCAN-D4": -108.8, "range": "7.9 kJ/mol, 7% of their mean size", "signs": "agree"}, "entropy_at_298_K_J_mol_K": -211.3, "parting": ["Sc–Br 2.52 Å, order 0.87", "Zn–C 2.26 Å, order 0.39"], "forming": ["Sc–C 2.23 Å, order 0.68", "Zn–Br 2.83 Å, order 0.20"], "other_bonds_between_the_two": ["Sc–Zn 2.61 Å, order 0.15", "Sc–C 2.62 Å, order 0.20", "C–Zn 2.19 Å, order 0.48"], "charge_on_the_first_reactants_atoms_e": -0.08}]}], "rates": {"no_saddle": "The methods enter only by the reaction's free energy, so their agreement says nothing of the rate's error.", "°C": [100, 200, 300, 400], "log10_rate_constant_cm3_per_molecule_and_s": {"ωB97M-V": [-19.1, -17.0, -15.6, -14.6], "PW6B95-D3(BJ)": [-18.8, -16.7, -15.4, -14.4], "PBE0-D3(BJ)": [-19.1, -17.0, -15.6, -14.6], "r²SCAN-D4": [-19.2, -17.1, -15.6, -14.6], "CCSD(T)": [-19.8, -17.5, -16.0, -15.0], "range": [1.0, 0.8, 0.6, 0.6]}, "ωB97M-V_log10_chance_per_collision": [-9.5, -7.4, -6.1, -5.1], "ωB97M-V_limited_at_300_°C_by": "the products' parting, so this is only a ceiling, and the need to line up can make the real rate far lower"}, "run_times": ["search over shapes, conformers and spins, with the learned potential OrbMol-v2, 4 runs (9 to 22 atoms): 22 to 99 s each on 4 vCPUs (AMD EPYC).", "ωB97X-D3(BJ) relaxations and vibrations, and single points in four functionals, in PySCF, 3 runs (15 to 22 atoms): 303 to 1,649 s each on 8 vCPUs (AMD EPYC, Intel Xeon).", "ωB97X-D3(BJ) relaxations and vibrations, and single points in four functionals, in PySCF (9 atoms): 320 s on 4 vCPUs (AMD EPYC).", "search for a reaction's path, with the learned potential OrbMol-v2 (31 atoms): 1,689 s on 16 vCPUs (AMD EPYC).", "ωB97X-D3(BJ) single points along a path, in PySCF (31 atoms): 1,184 s on 16 vCPUs (AMD EPYC).", "ωB97X-D3(BJ) relaxation of a complex, its vibrations, and single points in four functionals, in PySCF (31 atoms): 4,464 s on 16 vCPUs (AMD EPYC).", "CCSD(T) in a triple-zeta basis, and MP2 in that and a quadruple-zeta one, in PySCF, 2 runs (16 to 22 atoms): 2,580 to 7,066 s each on 32 vCPUs (AMD EPYC).", "CCSD(T) in a triple-zeta basis, and MP2 in that and a quadruple-zeta one, in PySCF, 2 runs (9 to 15 atoms): 474 to 1,568 s each on 16 vCPUs (AMD EPYC, Intel Xeon)."]}